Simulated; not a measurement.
{"property": "segregation of a dopant, solute or vacancy to a planar fault", "host": "Nb", "host_structure": "bcc", "fault": "coherent twin boundary on (1 1 2)", "guest": "Rh on a site of Nb", "series": ["Guests on sites of Nb at the coherent twin boundary on (1 1 2) in bcc Nb"], "definition": "A segregation energy is that of the cell with the guest at a site, less that with it at the reference, 8.8 Å from the fault's middle. A negative one means that the fault binds the guest. The crystal is mirrored across the boundary. As the clean fault relaxed, its two sides moved 0.5 Å sideways from the ideal structure's.", "method": "r²SCAN, with plane waves and PAW, in a fixed periodic cell of 156 sites, in which the faults lie 18 Å apart and the guest 9.3 Å from its images. The learned potential PET-MAD, which knows no charge, relaxed 15 starts, with the guest or its neighbours pushed off each site. r²SCAN relaxed every atom, from each ideal site, keeping each start's symmetry, with each grain's centre held sideways. The plane waves faded out smoothly about a cutoff of 450 eV, with Gaussian smearing of 0.2 eV, and energies are taken to zero width. It was relaxed on 4×4×1 k-points, and its energy is on 7×6×2 (generalised). The DFT code's search for lower electronic states ran on each final structure, on the coarser mesh, and included magnetic ones. PBEsol and RPBE repeated the main sites as single points on r²SCAN's structures, at 360 and 360 eV. The structures were scaled by 0.991 for PBEsol and 1.008 for RPBE, which brings the pure host to that functional's own volume. There is no spin–orbit coupling, and no vibration or temperature. Neighbours are listed out to 3.49 Å, or to 1.22 times the nearest one's distance if that is more.", "known_errors": "These segregation energies haven't been checked against measurements. Wider or longer cells, or denser k-meshes, moved the energies of ten substitutional solutes in nonmagnetic elemental metals by 0.005 eV (5%) on average, and at most by 0.02. Larger cells weren't tried in compounds. A search with three times the starts and no symmetry changed one of 13 cases drawn at random, none of them an interstitial, by over 0.01 eV. That was Ni in TiN, by 0.06, which can leave its site in several directions. A metal's expansion is an estimate, corrected by the finer mesh's stress and a guessed stiffness, and can differ by 0.05 Å from its relaxed structure's.", "segregation_energy_on_the_site_nearest_the_fault's_middle_eV": {"r2SCAN": 0.104, "PBEsol": 0.102, "RPBE": 0.086}, "agreement": "The methods agree on the sign. They span 0.018, or 18% of their mean size.", "sites": [{"height_ang": -0.68, "segregation_energy_eV": {"r2SCAN": 0.104, "PBEsol": 0.102, "RPBE": 0.086}, "r2SCAN": {"without_the_guest": {"neighbours_ang": "1 Nb at 2.805, 2 Nb at 2.842, 2 Nb at 2.861, 1 Nb at 2.908, 4 Nb at 3.060, 1 Nb at 3.242, 2 Nb at 3.380", "bader_charge_e": 0.01}, "neighbours_ang": "2 Nb at 2.778, 1 Nb at 2.794, 1 Nb at 2.802, 1 Nb at 2.810, 1 Nb at 2.827, 2 Nb at 3.051, 2 Nb at 3.061, 1 Nb at 3.197, 2 Nb at 3.367", "move_off_the_site_ang": 0.07, "bader_charge_e": -1.48, "segregation_on_the_coarser_mesh_eV": 0.115}}, {"height_ang": -2.06, "segregation_energy_eV": {"r2SCAN": 0.175, "PBEsol": 0.183, "RPBE": 0.145}, "r2SCAN": {"without_the_guest": {"neighbours_ang": "1 Nb at 2.805, 1 Nb at 2.829, 4 Nb at 2.844, 2 Nb at 2.861, 1 Nb at 3.287, 2 Nb at 3.299, 2 Nb at 3.380", "bader_charge_e": -0.03}, "neighbours_ang": "1 Nb at 2.771, 2 Nb at 2.811, 2 Nb at 2.819, 3 Nb at 2.830, 1 Nb at 3.234, 2 Nb at 3.273, 2 Nb at 3.384", "move_off_the_site_ang": 0.06, "bader_charge_e": -1.51, "segregation_on_the_coarser_mesh_eV": 0.173}}, {"height_ang": -3.38, "segregation_energy_eV": {"r2SCAN": 0.113}, "r2SCAN": {"without_the_guest": {"neighbours_ang": "2 Nb at 2.846, 1 Nb at 2.851, 2 Nb at 2.861, 2 Nb at 2.866, 1 Nb at 2.908, 1 Nb at 3.242, 2 Nb at 3.289, 2 Nb at 3.299, 1 Nb at 3.320", "bader_charge_e": 0.02}, "neighbours_ang": "1 Nb at 2.807, 3 Nb at 2.832, 2 Nb at 2.835, 1 Nb at 2.841, 1 Nb at 2.863, 1 Nb at 3.235, 2 Nb at 3.277, 2 Nb at 3.282, 1 Nb at 3.299", "move_off_the_site_ang": 0.02, "bader_charge_e": -1.5, "segregation_on_the_coarser_mesh_eV": 0.11}}, {"height_ang": -7.44, "segregation_energy_eV": {"r2SCAN": -0.011}, "r2SCAN": {"without_the_guest": {"neighbours_ang": "5 Nb at 2.859, 3 Nb at 2.866, 1 Nb at 3.295, 4 Nb at 3.304, 1 Nb at 3.319", "bader_charge_e": 0.0}, "neighbours_ang": "1 Nb at 2.811, 6 Nb at 2.831, 1 Nb at 2.840, 1 Nb at 3.281, 5 Nb at 3.299", "move_off_the_site_ang": 0.0, "bader_charge_e": -1.52, "segregation_on_the_coarser_mesh_eV": -0.003}}, {"height_ang": -8.78, "role": "the reference", "stands_at_eV": 0.0, "r2SCAN": {"without_the_guest": {"neighbours_ang": "8 Nb at 2.861, 6 Nb at 3.305", "bader_charge_e": 0.0}, "neighbours_ang": "2 Nb at 2.819, 4 Nb at 2.829, 2 Nb at 2.837, 2 Nb at 3.289, 4 Nb at 3.300", "move_off_the_site_ang": 0.0, "bader_charge_e": -1.52}}], "relaxation_volume_at_the_reference_from_the_cell's_pressure_r2SCAN_ang3": -5.7, "clean_fault_r2SCAN": {"energy_mJ_per_m2": 239, "expansion_along_the_normal_ang": 0.03, "volume_for_each_site_ang3": 18.06}, "perfect_crystal_r2SCAN": {"space_group": "Im-3m (229)", "unstrained_cell_to_which_the_indices_refer": {"a_ang": 3.304, "b_ang": 3.304, "c_ang": 3.304, "alpha": 90.0, "beta": 90.0, "gamma": 90.0}, "bulk_modulus_at_fixed_shape_and_sites_GPa": 174}, "structures_r2SCAN": {"about": "The atoms are those nearest the guest, in Å from it, with z along the fault's normal.", "cell_ang": [[0.0, -9.344, 0.0], [8.583, 4.672, 0.0], [0.0, 0.0, 35.13]], "at_a_height_of_-0.68_ang": ["Rh 0.000 0.000 0.000", "Nb 0.838 -2.311 -1.295", "Nb 0.838 2.311 -1.295", "Nb -1.051 0.000 -2.589", "Nb -0.578 0.000 2.741", "Nb -2.809 0.000 0.063", "Nb 2.826 0.000 0.078", "Nb 1.424 -2.297 1.416", "Nb 1.424 2.297 1.416", "Nb -1.426 2.311 1.412", "Nb -1.426 -2.311 1.412", "Nb 1.823 0.000 -2.626", "Nb -2.013 2.358 -1.312", "Nb -2.013 -2.358 -1.312", "Nb 2.295 0.000 2.839", "Nb -3.437 0.000 2.788", "Nb 3.705 -2.326 -1.285", "Nb 3.705 2.326 -1.285", "Nb -0.084 -2.332 -3.950", "Nb -0.084 2.332 -3.950", "Nb 0.016 4.672 0.090", "Nb -3.919 0.000 -2.614", "Nb 0.358 -2.322 4.104", "Nb 0.358 2.322 4.104", "Nb -4.282 2.337 1.425", "Nb -4.282 -2.337 1.425"], "at_the_reference": ["Rh 0.000 0.000 0.000", "Nb 0.941 0.000 2.657", "Nb -0.941 0.000 -2.657", "Nb 0.943 -2.313 -1.328", "Nb -0.943 2.313 1.328", "Nb 0.943 2.313 -1.328", "Nb -0.943 -2.313 1.328", "Nb 2.837 0.000 -0.003", "Nb -2.837 0.000 0.003", "Nb 1.901 0.000 -2.685", "Nb -1.901 0.000 2.685", "Nb 1.909 -2.337 1.334", "Nb -1.909 2.337 -1.334", "Nb 1.909 2.337 1.334", "Nb -1.909 -2.337 -1.334", "Nb 0.002 -2.335 4.027", "Nb -0.002 -2.335 -4.027", "Nb 0.002 2.335 4.027", "Nb -0.002 2.335 -4.027", "Nb 3.810 0.000 2.681", "Nb -3.810 0.000 -2.681", "Nb -3.812 2.340 1.332", "Nb 3.812 -2.340 -1.332", "Nb -3.812 -2.340 1.332", "Nb 3.812 2.340 -1.332", "Nb 0.000 4.672 0.000"]}, "run_times": ["r²SCAN relaxation of the perfect crystal, in the DFT code (1 atoms): 10 s on 8 vCPUs (AMD EPYC).", "a search of a boundary's structures on the learned potential PET-MAD (26 atoms): 52 s on 16 vCPUs (AMD EPYC).", "r²SCAN relaxation of a fault, with single points of it and of the perfect crystal, in the DFT code (26 atoms): 2,596 s on 16 vCPUs (Intel Xeon).", "a search of a guest's sites and forms on the learned potential PET-MAD (156 atoms): 34 s on 16 vCPUs (Intel Xeon).", "r²SCAN runs of the wide cell without a guest, in the DFT code, 2 runs (156 atoms): 335 to 1,792 s each on 16 vCPUs (AMD EPYC 9755, Intel Xeon).", "r²SCAN relaxation and single point of a guest at one site, in the DFT code, 5 runs (156 atoms): 2,090 to 2,561 s each on 32 vCPUs (AMD EPYC 9755, Intel Xeon).", "PBEsol search for the perfect crystal's volume, in the DFT code (1 atoms): 4 s on 8 vCPUs (AMD EPYC).", "PBEsol single points on r²SCAN's structures, in the DFT code, 3 runs (156 atoms): 1,279 to 1,397 s each on 16 vCPUs (Intel Xeon, Intel Xeon 6975P-C).", "RPBE search for the perfect crystal's volume, in the DFT code (1 atoms): 4 s on 8 vCPUs (AMD EPYC).", "RPBE single points on r²SCAN's structures, in the DFT code, 3 runs (156 atoms): 1,244 to 1,587 s each on 16 vCPUs (AMD EPYC 9755)."]}